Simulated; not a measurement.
{"material": "amorphous Si₄₆La₂₆Sr₁₈Ti₁₀ oxide", "family": "silicate, aluminate and oxynitride glasses", "design": {"Al": 0, "Mg": 0, "Sr": 18, "La": 26, "Y": 0, "Sc": 0, "Ta": 0, "Ti": 10, "nitrogen": 0}, "nominal_atomic_percent": {"Si": 17.1, "La": 9.66, "Sr": 6.69, "Ti": 3.72, "O": 62.83}, "method": "One small cell of this glass, which a learned potential quenched from the melt. r²SCAN in the DFT code relaxed the atoms without spin, in a cell whose volume the potential had set, and HSE06 was run on the result. A gap lies between a cell's highest filled and lowest empty levels at Γ, so tail and defect states count. The formation energy is from the elements' crystals and O₂ and N₂ molecules, with no correction. The quench is many orders of magnitude faster than any real melt's, and the glass has no hydrogen or pores, so a deposited film may be denser or lighter. This composition may crystallise or unmix when it is really melted.", "check_against_measurements": "None of these values has been checked against measurements.", "atoms_in_the_cell": {"La": 8, "O": 51, "Si": 14, "Sr": 5, "Ti": 3}, "shows_crystalline_order": false, "formation_energy_ev_per_atom": -3.261, "r2scan_gap_ev": 3.522, "hse06_gap_ev": 4.87, "relaxation": {"converged": true, "steps": 13, "energy_change_ev": -0.167, "largest_force_left_ev_per_angstrom": 0.042}, "structure_from_the_learned_potential": {"cubic_cell_side_angstrom": 10.616, "positions_angstrom": {"La": [[4.731, 10.364, 4.636], [6.407, 2.609, 1.979], [0.032, 5.841, 9.342], [7.304, 5.823, 7.412], [2.12, 3.087, 6.021], [10.128, 0.004, 2.432], [7.533, 8.068, 0.082], [3.923, 6.664, 5.466]], "O": [[0.584, 7.918, 8.36], [8.888, 0.367, 7.3], [8.873, 8.891, 4.075], [6.076, 7.839, 8.656], [10.295, 6.669, 6.238], [8.765, 1.828, 1.808], [2.49, 8.628, 1.392], [7.642, 8.514, 6.72], [7.055, 0.189, 5.223], [2.187, 7.861, 6.221], [10.093, 6.584, 3.586], [6.439, 3.27, 4.39], [2.297, 6.635, 3.241], [8.65, 9.958, 9.754], [0.517, 5.905, 1.077], [2.804, 4.336, 2.071], [5.463, 4.939, 2.704], [0.073, 2.267, 9.282], [5.926, 1.094, 0.181], [4.807, 3.874, 0.471], [9.075, 3.785, 0.046], [3.599, 0.436, 1.168], [2.413, 5.328, 9.778], [3.189, 3.188, 8.347], [1.714, 4.985, 7.293], [5.002, 8.907, 6.474], [1.457, 10.433, 3.997], [4.227, 5.762, 7.859], [6.237, 3.573, 6.911], [1.065, 0.263, 0.729], [1.381, 0.907, 6.493], [8.623, 4.997, 5.168], [9.82, 0.699, 4.866], [7.589, 6.853, 2.797], [4.042, 4.271, 5.302], [5.733, 0.367, 2.613], [2.706, 9.805, 9.62], [5.416, 9.088, 0.638], [0.659, 4.622, 4.588], [6.27, 6.117, 5.195], [0.265, 3.439, 2.045], [0.037, 9.292, 6.152], [6.472, 10.455, 8.2], [4.044, 6.559, 1.282], [4.485, 1.853, 5.782], [9.076, 4.031, 8.025], [4.226, 8.267, 3.499], [8.227, 4.203, 2.508], [7.951, 1.91, 9.098], [8.455, 6.539, 9.327], [9.371, 8.435, 1.652]], "Si": [[10.09, 5.662, 4.964], [5.303, 3.271, 5.591], [8.977, 7.664, 3.02], [0.649, 0.033, 5.357], [9.323, 3.363, 1.639], [2.447, 10.049, 0.561], [8.001, 0.309, 8.662], [9.25, 2.957, 9.229], [2.982, 4.822, 8.34], [6.247, 8.944, 7.491], [5.212, 10.603, 1.101], [3.291, 7.589, 2.374], [4.259, 4.929, 1.576], [0.697, 7.873, 6.755]], "Sr": [[5.338, 2.201, 8.763], [2.079, 2.782, 0.205], [0.498, 10.475, 8.715], [3.741, 7.62, 9.528], [8.387, 2.553, 5.88]], "Ti": [[8.461, 9.876, 5.658], [1.141, 5.232, 2.534], [7.017, 5.311, 3.777]]}}, "structure_relaxed_by_dft": {"cubic_cell_side_angstrom": 10.616, "positions_angstrom": {"La": [[4.72, 10.334, 4.561], [6.4, 2.649, 1.893], [10.594, 5.846, 9.288], [7.111, 5.739, 7.523], [2.142, 3.098, 5.975], [10.137, 10.596, 2.464], [7.522, 8.082, 0.072], [3.828, 6.616, 5.45]], "O": [[0.61, 7.906, 8.368], [8.917, 0.38, 7.314], [8.899, 8.871, 4.105], [6.063, 7.839, 8.634], [10.411, 6.665, 6.214], [8.788, 1.806, 1.818], [2.424, 8.598, 1.341], [7.683, 8.52, 6.726], [7.091, 0.192, 5.242], [2.269, 7.967, 6.301], [10.09, 6.55, 3.553], [6.439, 3.232, 4.367], [2.262, 6.64, 3.244], [8.655, 9.966, 9.767], [0.535, 5.906, 1.053], [2.786, 4.363, 2.091], [5.434, 4.976, 2.738], [0.062, 2.291, 9.3], [5.727, 1.167, 0.163], [4.779, 3.938, 0.491], [9.028, 3.772, 0.066], [3.595, 0.339, 1.412], [2.378, 5.336, 9.664], [3.194, 3.208, 8.298], [1.978, 5.122, 7.09], [5.039, 8.914, 6.42], [1.504, 10.459, 4.029], [4.418, 5.718, 7.927], [6.229, 3.462, 6.908], [1.069, 0.29, 0.772], [1.359, 0.944, 6.528], [8.596, 5.062, 5.206], [9.84, 0.682, 4.872], [7.565, 6.855, 2.867], [4.079, 4.233, 5.296], [5.853, 0.373, 2.589], [2.779, 9.941, 9.682], [5.429, 9.113, 0.593], [0.601, 4.572, 4.599], [6.214, 6.063, 5.233], [0.264, 3.457, 2.03], [0.075, 9.302, 6.169], [6.502, 10.422, 8.185], [4.021, 6.579, 1.28], [4.486, 1.797, 5.745], [9.058, 4.025, 8.051], [4.184, 8.287, 3.457], [8.239, 4.202, 2.519], [7.926, 1.888, 9.123], [8.387, 6.499, 9.338], [9.349, 8.408, 1.669]], "Si": [[10.083, 5.667, 4.965], [5.313, 3.21, 5.567], [8.961, 7.653, 3.042], [0.679, 0.046, 5.383], [9.317, 3.345, 1.656], [2.454, 10.087, 0.629], [8.018, 0.302, 8.659], [9.219, 2.943, 9.255], [3.078, 4.849, 8.283], [6.268, 8.922, 7.454], [5.206, 10.601, 1.129], [3.234, 7.602, 2.358], [4.238, 4.967, 1.604], [0.755, 7.898, 6.757]], "Sr": [[5.19, 1.938, 8.572], [2.083, 2.875, 0.173], [0.525, 10.495, 8.738], [3.72, 7.67, 9.534], [8.418, 2.558, 5.856]], "Ti": [[8.483, 9.887, 5.669], [1.1, 5.244, 2.518], [6.975, 5.31, 3.821]]}}, "run_times": ["a learned potential's quench at 7 K/ps in LAMMPS, 4 melts to a run, 4 runs (398 to 401 atoms): 2,965 to 3,030 s each on 4 vCPUs (AMD EPYC).", "a learned potential's quench of 6 small cells in LAMMPS (81 atoms): 294 s on 4 vCPUs (AMD EPYC).", "r²SCAN relaxation, 6 runs (81 to 83 atoms): 55 to 161 s each on 16 vCPUs (Intel Xeon).", "r²SCAN single point, 6 runs (81 to 83 atoms): 8 to 16 s each on 16 vCPUs (Intel Xeon).", "HSE06 single point, 6 runs (81 to 83 atoms): 21 to 38 s each on 16 vCPUs (Intel Xeon)."]}